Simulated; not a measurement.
{"series": "Pairs of an interstitial H with a defect on a site of In in zinc-blende InP, at the charge +2", "what_changes": "the partner", "about": "These values are gathered from the members' own records, and the series may have further members that aren't given here. A pair of members is compared in the methods that have both. The methods disagree on it if two put it in opposite orders, each by more than any stated margin, and it's otherwise too close to tell if one is within that margin. Signs are counted likewise. A percentage is null where the mean size is within the margin. Agreement between methods doesn't show that they're right.", "quantities": [{"quantity": "the relaxation volume with the Fermi level tied to the conduction band's edge, in Å³", "methods_and_checks": ["Plane-wave PAW DFT, from supercells' stresses, with each method on its own lattice. Against measurements, and as a share of their mean size, HSE06 missed the volumes of 12 dopants in Si, Ge, GaAs and diamond by 20% on average, the pressure shifts of 16 levels in Si, Ge, GaAs and InP by 19%, and the traceless dipoles of 6 defects in Si and diamond by 26%, with every clear sign right. Most of those levels' shifts are largely the band's own. No other host was checked, and so no oxide or nitride."], "members": [{"member": "Si on a site of In", "note": "In the search this pair lay above its separated parts at every Fermi level, so it isn't bound, and would last only while they can't move.", "HSE06": 28.7, "DD-r²SCAN": 28.3, "r²SCAN": 27.8}, {"member": "Sn on a site of In", "note": "In the search this pair lay above its separated parts at every Fermi level, so it isn't bound, and would last only while they can't move.", "HSE06": 45.4, "DD-r²SCAN": 44.8, "r²SCAN": 44.7}], "agreement": {"margin": 0.7, "all methods": {"on_each_member's_sign": {"agree": 2, "disagree": 0}, "on_each_pair's_order": {"agree": 1, "disagree": 0}}, "DD-r²SCAN against HSE06": {"on_each_member's_sign": {"agree": 2, "disagree": 0}, "on_each_pair's_order": {"agree": 1, "disagree": 0}, "mean_difference": -0.5, "mean_absolute_difference_as_percent_of_the_mean_size": 1.3, "mean_absolute_difference_in_changes_between_members_as_percent_of_their_mean_size": 1.2}, "r²SCAN against HSE06": {"on_each_member's_sign": {"agree": 2, "disagree": 0}, "on_each_pair's_order": {"agree": 1, "disagree": 0}, "mean_difference": -0.8, "mean_absolute_difference_as_percent_of_the_mean_size": 2.2, "mean_absolute_difference_in_changes_between_members_as_percent_of_their_mean_size": 1.2}}}]}